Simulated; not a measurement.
{"film": "amorphous In–Ga–Zn oxide (In:Ga:Zn = 2:3:1)", "defect": "one H in an oxygen vacancy", "series": "Single H atoms in oxygen vacancies in amorphous In–Ga–Zn oxide (In:Ga:Zn = 2:3:1), from site to site", "method": "Plane-wave PAW DFT in our DFT code, at the one k-point (¼, ¼, ¼) and at the film's own fixed lattice. r²SCAN found the structures, with the middle of a smooth cutoff at 330 eV in the searches and then at 540 eV. HSE06, DD-PBE0 and HISS are single points at those structures, at 510 eV. DD-PBE0 has 1/ε∞ = 0.282 of exact exchange, by the film's calculated ε∞, and HISS is a double range-separated hybrid. An even number of electrons was relaxed without spin, and then tested for a lower magnetic state in r²SCAN, but in the hybrids only at saddles with a narrow gap. \"HSE06, relaxed\" is no single point, but has each structure converged again in HSE06. At each charge DFT relaxed starting structures about the site, and for a full shell that stayed there a learned potential proposed more. The lowest form at the site was taken, which needn't be the lowest in the cell. Where hops were searched, it then settled, step by step, into any lower minimum that it reaches with its electrons kept, either over less than 0.2 eV or, if that minimum is no hop away, by a way no higher than its lowest hop. Values are for the settled form unless they say otherwise. Only forms with the H on metal were searched, and a hydroxyl beside trapped electrons may lie lower. Further electrons count as the defect's if a metal within 4.2 Å of the H has a good share of them, so their trap may be a new bond beside it. Some starts at −1 moved metals or an O by 1 to 3 Å to make room for one, and how fast such a form arises is unknown. The learned potential followed up only the first round of those starts, and only where that gave a new or lower form. A hop moves an O or H by over 1.5 Å to another site, or changes what an H is bonded to. It keeps any trapped electrons at every minimum and saddle on its way, and in r²SCAN has a barrier back of at least 0.15 eV. Its barrier is r²SCAN's highest saddle over the start, with no zero-point energy or correction for images. Where it has several, those within 0.1 eV of that one were tested too, and some lower ones, as where its prefactor is large. Its rate adds the waiting time over any of them that lengthens the wait by a quarter or more in some method. An untested one may still be the slowest. A rate is along that one way, and counts no time in any minimum but the start. A hop's end may fall further. A single hop may be undone, so these aren't the activation energies of diffusion. Climbing-image nudged elastic bands (NEBs) ran towards the likeliest neighbouring minima. A saddle was sought at each hump, and any that converged was relaxed down both sides, until saddles, or NEBs with no hump, joined the two ends, or a few rounds had run. The lowest hops found are given, with each sort of end in turn. Rates are from harmonic transition-state theory with quantum modes and no thermal expansion, times Skodje and Truhlar's tunnelling factor for a parabolic barrier. A prefactor is one saddle's rate divided by exp(−barrier/kT), so it includes the zero-point energy, which the barrier leaves out. Every method's rate has r²SCAN's prefactor, in which any other mode within 15 cm⁻¹ of zero counts as 15. The modes are the whole cell's, at the lower cutoff. Structures and charges are r²SCAN's. In, Ga and Zn count as bonded to O within 2.65, 2.35 and 2.5 Å, and to H within 2.45, 2.2 and 2.25. A bond to O is broken or made if it passes that by 0.15 Å on both sides. Coordinates are in Å from the O, the vacant site, the H or the middle of two H.", "film's_making": "The film is modelled by 8 cubic, periodic and stoichiometric cells of 174 atoms, with no surface and no hydrogen of their own. A learned potential cooled each from a melt, at 10 K/ps from 1,900 to 700 K, at no pressure. r²SCAN relaxed the cells to zero pressure, though a cube keeps a shear stress of about 1 GPa, and aged them: it put a vacancy (neutral, and +2) or a proton at each O, or a hydride beside each metal atom, relaxed, undid that and relaxed again, and kept any form that was over 0.04 eV lower with no O–O or metal–metal bond. A wider search can still find lower ones. A sputtered or ALD film isn't made so, and its structure may differ.", "known_errors": "At 34 sites r²SCAN's search was repeated with twice the effort and another seed. Of their 50 lowest barriers, 37 stayed within 0.05 eV. The rest moved by a median of 24%, and three several-fold, mostly as the defect began in another form. At the full cutoff and with opposite finite differences, 12 hops' r²SCAN prefactors moved by 0.08 of a decade (root mean square; 20%), but the harmonic approximation itself wasn't tested. Converged again in cells eight times as large, in r²SCAN at the lower cutoff, 61 barriers moved by 0.10 eV (root mean square; 12% of their mean), and most where the defect rearranges the film widely. Nine more had saddles whose filled level lay over r²SCAN's conduction edge or within 0.3 eV of it, and at least four of those ionised. Even with their electrons kept at the defect, the nine fell by 25% on average (17% in HSE06 at those structures), and two by over 75%. At the same structures, 31 r²SCAN barriers differed in VASP by 0.05 eV (root mean square; 6%). Against the RPA at the same structures, 36 barriers of defects with H were on average 12% lower in r²SCAN, and 7 to 8% in HSE06 and DD-PBE0, while HISS's scattered by 12%. For 24 of bare vacancies, the root mean square difference was 5% in HSE06 and DD-PBE0, 10% in r²SCAN and 14% in HISS.", "lab_check": "We found no measured barrier or rate that is known to be this defect's, so these values are unchecked. Models of films' anneals and transistors' drift that were built on like calculations have missed their tests against measurements.", "cell": {"atoms": "In24 Ga36 Zn12 O102", "side_Å": 12.95, "film's_density_g/cm³": 5.81}, "site": "cell 3, site 137 (InGaZn2), an O that was chosen at random, apart from its cell's others", "charges": [{"charge": "+1", "start": {"vacant_O_site_in_the_perfect_film": {"its_metals_(and_how_many_O_each_has)": "Ga at 1.91 Å (5 O), Zn at 1.95 Å (4 O), Zn at 1.98 Å (4 O), In at 2.20 Å (6 O)", "Bader_charge_e": -1.3, "electron's_potential_energy_over_the_mean_at_O_eV": -0.59}, "hydrogen_is": "H on metal", "hydrogen": [{"nearest_O_Å": 2.542, "its_metals": "Zn at 1.65 Å (3 O), Zn at 1.68 Å (3 O)", "Bader_charge_e": -0.45}]}, "search": "36 relaxations at neighbouring places, 38 NEBs and 47 saddles", "hops": [{"hop": "H moves among the metals", "saddles_on_the_way": 1, "H_moves_Å": [4.69], "film's_change": {"furthest_move": "O by 1.99 Å", "move_over_0.5_Å": "2 O, 1 In and 1 Zn", "bonds_broken": "2 In–O", "bonds_made": "2 Zn–O"}, "saddle": {"its_unstable_mode_moves_most": "H", "hydrogen": [{"nearest_O_Å": 2.279, "its_metals": "Zn at 1.62 Å (3 O), Ga at 1.73 Å (4 O)", "Bader_charge_e": -0.44}], "atoms_within_3.5_Å_of_the_moving_H_xyz": "H 0.00 0.00 0.00; Zn 0.07 1.27 -1.00; Ga -1.30 -1.14 -0.03; O -1.36 -0.42 1.78; O 0.00 -2.24 -0.70; O -0.03 2.17 0.93; O 1.61 0.52 -1.81; O -1.98 -0.21 -1.52; In 1.87 -1.50 -1.44; Ga -0.70 1.39 2.48; Ga -0.18 -1.52 2.75; O 1.41 -2.03 2.03; Zn -2.86 1.44 -0.95; O -0.54 3.00 -1.65", "imaginary_wavenumber_cm⁻¹": 78}, "end": {"hydrogen_is": "H on metal", "hydrogen": [{"nearest_O_Å": 2.59, "its_metals": "In at 1.76 Å (4 O)", "Bader_charge_e": -0.4}]}, "end_over_the_start_eV": {"r²SCAN": 0.22, "HSE06": 0.24, "DD-PBE0": 0.27, "HISS": 0.36, "HSE06, relaxed": 0.29}, "barrier_eV": {"r²SCAN": 1.49, "HSE06": 1.61, "DD-PBE0": 1.66, "HISS": 1.85}, "barrier's_range_across_methods": {"eV": 0.36, "percent_of_their_mean": 22}, "zero-point_change_eV": -0.04, "rates": {"100 °C": {"prefactor_THz": 11.0, "log10_of_the_rate_per_second": {"r²SCAN": -7.1, "HSE06": -8.7, "DD-PBE0": -9.3, "HISS": -12.0}, "range_in_decades": 4.9, "H's_rate_over_D's": 0.9}, "250 °C": {"prefactor_THz": 10.0, "log10_of_the_rate_per_second": {"r²SCAN": -1.4, "HSE06": -2.5, "DD-PBE0": -3.0, "HISS": -4.9}, "range_in_decades": 3.5, "H's_rate_over_D's": 0.9}, "400 °C": {"prefactor_THz": 9.6, "log10_of_the_rate_per_second": {"r²SCAN": 1.8, "HSE06": 0.9, "DD-PBE0": 0.6, "HISS": -0.9}, "range_in_decades": 2.7, "H's_rate_over_D's": 0.9}}, "notes": ["At the saddle, a run in relaxed HSE06 failed."]}, {"hop": "from H on metal to a hydroxyl", "saddles_on_the_way": 1, "H_moves_Å": [2.48], "film's_change": {"furthest_move": "Zn by 0.42 Å"}, "saddle": {"its_unstable_mode_moves_most": "H", "hydrogen": [{"nearest_O_Å": 1.453, "its_metals": "Zn at 1.67 Å (3 O), Zn at 1.71 Å (3 O)", "Bader_charge_e": -0.01}], "atoms_within_3.5_Å_of_the_moving_H_xyz": "H 0.00 0.00 0.00; O 0.72 1.26 0.05; Zn 1.09 -0.93 0.85; Zn -1.44 -0.51 0.77; O -2.30 0.46 -0.79; O -1.71 1.18 1.75; In 0.22 2.08 1.89; O 1.22 0.12 2.59; Ga 1.29 2.14 -1.44; O 2.81 -1.38 0.37; In -2.26 2.44 0.10; O -0.98 -1.39 -2.93; O 0.36 1.67 -2.96; O 1.86 -0.66 -2.85", "imaginary_wavenumber_cm⁻¹": 1109}, "end": {"hydrogen_is": "a hydroxyl", "hydrogen": [{"nearest_O_Å": 0.987, "next_O_Å": 1.88, "between_those_O_Å": 2.84, "nearest_O's_metals": "Ga at 1.90 Å (4 O), In at 2.24 Å (6 O), Zn at 2.32 Å (3 O)", "Bader_charge_e": 0.61}], "trapped_electrons": {"of_the_highest_filled_level": "Zn with 3 O has 19% (and gains 0.56 e), Zn with 3 O has 16% (and gains 0.43 e), Ga with 4 O has 7% (and gains 0.24 e)", "closest_of_those_metals": "Zn–Zn at 2.40 Å, against 2.85 in the perfect film"}}, "end_over_the_start_eV": {"r²SCAN": 0.49, "HSE06": 0.47, "DD-PBE0": 0.5, "HISS": 0.64, "HSE06, relaxed": 0.49}, "barrier_eV": {"r²SCAN": 1.53, "HSE06": 1.64, "DD-PBE0": 1.69, "HISS": 1.87, "HSE06, relaxed": 1.64}, "barrier's_range_across_methods": {"eV": 0.34, "percent_of_their_mean": 21}, "zero-point_change_eV": -0.07, "rates": {"100 °C": {"prefactor_THz": 310.0, "log10_of_the_rate_per_second": {"r²SCAN": -6.2, "HSE06": -7.6, "DD-PBE0": -8.3, "HISS": -10.8, "HSE06, relaxed": -7.7}, "range_in_decades": 4.6, "H's_rate_over_D's": 2.8}, "250 °C": {"prefactor_THz": 140.0, "log10_of_the_rate_per_second": {"r²SCAN": -0.6, "HSE06": -1.6, "DD-PBE0": -2.1, "HISS": -3.9, "HSE06, relaxed": -1.7}, "range_in_decades": 3.3, "H's_rate_over_D's": 1.9}, "400 °C": {"prefactor_THz": 100.0, "log10_of_the_rate_per_second": {"r²SCAN": 2.6, "HSE06": 1.8, "DD-PBE0": 1.4, "HISS": 0.0, "HSE06, relaxed": 1.7}, "range_in_decades": 2.6, "H's_rate_over_D's": 1.7}}}, {"hop": "from H on metal to a hydroxyl", "saddles_on_the_way": 1, "H_moves_Å": [2.71], "film's_change": {"furthest_move": "Ga by 0.50 Å"}, "saddle": {"its_unstable_mode_moves_most": "H", "hydrogen": [{"nearest_O_Å": 1.458, "its_metals": "Zn at 1.67 Å (3 O), Zn at 1.99 Å (3 O)", "Bader_charge_e": 0.03}], "atoms_within_3.5_Å_of_the_moving_H_xyz": "H 0.00 0.00 0.00; O -1.20 0.77 -0.32; Zn -0.55 -0.17 1.57; Zn 1.78 -0.23 0.87; O 1.66 1.72 0.59; O -0.02 -1.05 -2.44; In 0.09 -2.55 -1.14; Ga -2.76 -0.24 -0.52; O -0.82 1.58 2.28; In -1.27 2.81 0.59; O -2.34 -2.07 -0.65; Ga 1.08 0.32 -3.04; O -1.76 -1.29 2.45; O -0.28 -3.33 0.65; O 1.29 2.05 -2.45; Ga 2.23 2.54 -0.92", "imaginary_wavenumber_cm⁻¹": 1346}, "end": {"hydrogen_is": "a hydroxyl", "hydrogen": [{"nearest_O_Å": 0.991, "next_O_Å": 1.75, "between_those_O_Å": 2.7, "nearest_O's_metals": "Ga at 1.92 Å (5 O), Zn at 2.05 Å (3 O), In at 2.46 Å (5 O)", "Bader_charge_e": 0.62}], "trapped_electrons": {"of_the_highest_filled_level": "Zn with 3 O has 17% (and gains 0.45 e), Zn with 3 O has 16% (and gains 0.42 e), Ga with 4 O has 10% (and gains 0.35 e)", "closest_of_those_metals": "Zn–Zn at 2.38 Å, against 2.85 in the perfect film"}}, "end_over_the_start_eV": {"r²SCAN": -0.05, "HSE06": -0.11, "DD-PBE0": -0.08, "HISS": 0.03, "HSE06, relaxed": -0.07}, "barrier_eV": {"r²SCAN": 1.63, "HSE06": 1.72, "DD-PBE0": 1.76, "HISS": 1.91, "HSE06, relaxed": 1.74}, "barrier's_range_across_methods": {"eV": 0.28, "percent_of_their_mean": 16}, "zero-point_change_eV": -0.07, "rates": {"100 °C": {"prefactor_THz": 470.0, "log10_of_the_rate_per_second": {"r²SCAN": -7.3, "HSE06": -8.5, "DD-PBE0": -9.2, "HISS": -11.2, "HSE06, relaxed": -8.9}, "range_in_decades": 3.8, "H's_rate_over_D's": 4.7}, "250 °C": {"prefactor_THz": 140.0, "log10_of_the_rate_per_second": {"r²SCAN": -1.6, "HSE06": -2.4, "DD-PBE0": -2.9, "HISS": -4.3, "HSE06, relaxed": -2.7}, "range_in_decades": 2.7, "H's_rate_over_D's": 2.3}, "400 °C": {"prefactor_THz": 91.0, "log10_of_the_rate_per_second": {"r²SCAN": 1.8, "HSE06": 1.1, "DD-PBE0": 0.8, "HISS": -0.4, "HSE06, relaxed": 0.9}, "range_in_decades": 2.1, "H's_rate_over_D's": 1.8}}}]}], "note_on_the_runs": "A run of rough relaxations has up to four, with the time of all and the steps of the longest.", "run_times": ["rough r²SCAN relaxations of a search, in our DFT code, 9 runs (174 atoms): 254 to 403 s each on 8 vCPUs (AMD EPYC).", "rough r²SCAN bands, with their saddles and descents, in our DFT code, 33 runs (174 atoms): 131 to 5,693 s each on 8 vCPUs (AMD EPYC, Intel Xeon).", "rough r²SCAN bands, with their saddles and descents, in our DFT code, 5 runs (174 atoms): 381 to 4,147 s each on 4 vCPUs (AMD EPYC, Intel Xeon).", "r²SCAN saddle search and single point, in our DFT code, 3 runs (174 atoms): 289 to 337 s each on 8 vCPUs (AMD EPYC, Intel Xeon).", "single points in HSE06, DD-PBE0, HISS, with the search for lower states, in our DFT code, 3 runs (174 atoms): 872 to 1,057 s each on 16 vCPUs (AMD EPYC, Intel Xeon).", "r²SCAN relaxation and single point, in our DFT code, 3 runs (174 atoms): 166 to 506 s each on 8 vCPUs (AMD EPYC, Intel Xeon).", "single points in HSE06, DD-PBE0, HISS, with the search for lower states, in our DFT code, 3 runs (174 atoms): 41 to 98 s each on one H100.", "HSE06 relaxation and single point, in our DFT code, 2 runs (174 atoms): 23 to 45 s each on one H100.", "the whole cell's rough r²SCAN force constants, by finite differences, in our DFT code, 4 runs (174 atoms): 194 to 241 s each on one H100.", "HSE06 saddle search and single point, in our DFT code, 2 runs (174 atoms): 34 to 40 s each on one H100.", "HSE06 relaxation and single point, in our DFT code (174 atoms): 501 s on 16 vCPUs (AMD EPYC)."]}